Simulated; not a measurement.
{"series": "Local modes of F_O–H_i in monoclinic HfO₂, by charge", "what_changes": "the charge", "about": "These values are gathered from the members' own records, and the series may have further members that aren't given here. A pair of members is compared in the methods that have both. The methods disagree on it if two put it in opposite orders, each by more than any stated margin, and it's otherwise too close to tell if one is within that margin. Signs are counted likewise. A percentage is null where the mean size is within the margin. Agreement between methods doesn't show that they're right.", "quantities": [{"quantity": "the harmonic wavenumber of the highest local vibrational mode of the defect's light atoms and their neighbours, in cm⁻¹", "methods_and_checks": ["Plane-wave PAW DFT in VASP, by finite displacements, in cells of 64 to 224 sites. Each method relaxes the defect itself, on one fixed lattice. A mode counts as local only outside the host's phonon bands, so a defect with none may still vibrate faster than one whose mode lies in a gap between them. Another method's value is for the mode that is highest in r²SCAN, though it may not be that method's own highest. It's r²SCAN's value times their ratio, which may be from a smaller cell or fewer k-points. A small v is a vacancy. For modes of H, r²SCAN passed a check against 43 measured lines, mostly stretches, in Si, Ge, III–V and II–VI compounds and oxides. Taking the anharmonic fundamental where one is given, it was 3.3% off on average and 12% at worst, and its changes between defects in one host were 15% off, with the right sign in all 61 that were over 3%. Ten of those stretches have only a harmonic value, which was 5% too high on average. With the same anharmonic shifts, HSE06 was about 4% off (mostly too high), PBEsol 6% (mostly too low) and RPBE 3%."], "members": [{"member": "-2", "note": "In r²SCAN it lies 110% above the host's phonon bands. The light atom with the largest share is H (99%), which is nearest to Hf at 1.92 Å and Hf at 2.01 Å.", "r²SCAN": 1724.0, "HSE06": 1702.0, "PBEsol": 1690.0, "RPBE": 1723.0}, {"member": "0", "note": "In r²SCAN it lies 76% above the host's phonon bands. The light atom with the largest share is H (97%), which is nearest to Hf at 2.00 Å and Hf at 2.04 Å.", "r²SCAN": 1441.0, "HSE06": 1421.0, "RPBE": 1442.0}], "agreement": {"margin": 10.0, "all methods": {"on_each_member's_sign": {"agree": 2, "disagree": 0}, "on_each_pair's_order": {"agree": 1, "disagree": 0}}, "HSE06 against r²SCAN": {"on_each_member's_sign": {"agree": 2, "disagree": 0}, "on_each_pair's_order": {"agree": 1, "disagree": 0}, "mean_difference": -21.0, "mean_absolute_difference_as_percent_of_the_mean_size": 1.3, "mean_absolute_difference_in_changes_between_members_as_percent_of_their_mean_size": 0.7}, "RPBE against r²SCAN": {"on_each_member's_sign": {"agree": 2, "disagree": 0}, "on_each_pair's_order": {"agree": 1, "disagree": 0}, "mean_difference": 0.0, "mean_absolute_difference_as_percent_of_the_mean_size": 0.1, "mean_absolute_difference_in_changes_between_members_as_percent_of_their_mean_size": 0.7}}}]}